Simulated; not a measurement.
{"series": "Reactions of GeCl4 in the gas: abstraction at Ge–Cl", "what_changes": "the other molecule", "about": "These values are gathered from the members' own records, and the series may have further members that aren't given here. A pair of members is compared in the methods that have both. The methods disagree on it if two put it in opposite orders, each by more than any stated margin, and it's otherwise too close to tell if one is within that margin. Signs are counted likewise. A percentage is null where the mean size is within the margin. Agreement between methods doesn't show that they're right.", "quantities": [{"quantity": "the reaction's enthalpy at 298 K, in kJ/mol", "methods_and_checks": ["Single points in def2-TZVPD in PySCF, on ωB97X-D3(BJ) structures (or in a few cases ωB97X-V's) that the learned potential OrbMol-v2 proposed, with harmonic thermal terms. Each is one reaction of free molecules in the gas, which was listed by rule, and the pair may react faster in another way. Against measurements on small molecules, ωB97M-V missed three of our five marks. Its reaction enthalpies are off by 7 kJ/mol on average (8%) in 27 cases with no transition metal, which passed, and by 20 (24%) in 14 with one, which missed. Its 16 rates of abstraction are off threefold on average, which passed. Its 12 other rates are off twentyfold, and their changes between like cases by 106%, which missed. The worst are its only two of transition metals: Ti(NMe2)4 with NH3 is ten million times too slow, for no known reason, and Fe(CO)4 with H2, which changes spin, 20,000 times too fast. Its 20 activation energies are off by 7 kJ/mol (42%), which missed. In that order CCSD(T), which lacks that Ti case, is off by 6%, 16%, elevenfold, eightfold and 21%. Four more cases have no calculated rate. Nearly all the rates are of silanes and germanes, and none is of Mo, W, Ru, Rh or Ir, nor of an exchange between centres, a silylation, an addition to an oxo or a transfer of O."], "members": [{"member": "GeCl4 + CH3 → GeCl3 + CH3Cl", "ωB97M-V": 25.9, "PW6B95-D3(BJ)": 18.0, "PBE0-D3(BJ)": 24.6, "r²SCAN-D4": 36.4}, {"member": "GeCl4 + GeH3 → GeCl3 + GeH3Cl", "ωB97M-V": -27.2, "PW6B95-D3(BJ)": -36.3, "PBE0-D3(BJ)": -29.6, "r²SCAN-D4": -29.6}, {"member": "GeCl4 + H → GeCl3 + HCl", "ωB97M-V": -50.4, "PW6B95-D3(BJ)": -55.9, "PBE0-D3(BJ)": -47.4, "r²SCAN-D4": -54.7}, {"member": "GeCl4 + SiCl3 → GeCl3 + SiCl4", "ωB97M-V": -83.4, "PW6B95-D3(BJ)": -77.3, "PBE0-D3(BJ)": -70.9, "r²SCAN-D4": -71.8}, {"member": "GeCl4 + SiH3 → GeCl3 + SiH3Cl", "ωB97M-V": -80.8, "PW6B95-D3(BJ)": -81.8, "PBE0-D3(BJ)": -71.6, "r²SCAN-D4": -72.0}], "agreement": {"margin": 4.0, "all methods": {"on_each_member's_sign": {"agree": 5, "disagree": 0}, "on_each_pair's_order": {"agree": 9, "disagree": 0, "too_close_to_tell": 1}}, "PW6B95-D3(BJ) against ωB97M-V": {"on_each_member's_sign": {"agree": 5, "disagree": 0}, "on_each_pair's_order": {"agree": 9, "disagree": 0, "too_close_to_tell": 1}, "mean_difference": -3.48, "mean_absolute_difference_as_percent_of_the_mean_size": 11.1, "mean_absolute_difference_in_changes_between_members_as_percent_of_their_mean_size": 13.7}, "PBE0-D3(BJ) against ωB97M-V": {"on_each_member's_sign": {"agree": 5, "disagree": 0}, "on_each_pair's_order": {"agree": 9, "disagree": 0, "too_close_to_tell": 1}, "mean_difference": 4.2, "mean_absolute_difference_as_percent_of_the_mean_size": 10.6, "mean_absolute_difference_in_changes_between_members_as_percent_of_their_mean_size": 14.8}, "r²SCAN-D4 against ωB97M-V": {"on_each_member's_sign": {"agree": 5, "disagree": 0}, "on_each_pair's_order": {"agree": 9, "disagree": 0, "too_close_to_tell": 1}, "mean_difference": 4.84, "mean_absolute_difference_as_percent_of_the_mean_size": 14.0, "mean_absolute_difference_in_changes_between_members_as_percent_of_their_mean_size": 16.4}}}, {"quantity": "the enthalpy of the fastest path's highest saddle over the free reactants at 298 K, in kJ/mol", "methods_and_checks": ["Single points in def2-TZVPD in PySCF, on ωB97X-D3(BJ) structures (or in a few cases ωB97X-V's) that the learned potential OrbMol-v2 proposed, with harmonic thermal terms. Each is one reaction of free molecules in the gas, which was listed by rule, and the pair may react faster in another way. Against measurements on small molecules, ωB97M-V missed three of our five marks. Its reaction enthalpies are off by 7 kJ/mol on average (8%) in 27 cases with no transition metal, which passed, and by 20 (24%) in 14 with one, which missed. Its 16 rates of abstraction are off threefold on average, which passed. Its 12 other rates are off twentyfold, and their changes between like cases by 106%, which missed. The worst are its only two of transition metals: Ti(NMe2)4 with NH3 is ten million times too slow, for no known reason, and Fe(CO)4 with H2, which changes spin, 20,000 times too fast. Its 20 activation energies are off by 7 kJ/mol (42%), which missed. In that order CCSD(T), which lacks that Ti case, is off by 6%, 16%, elevenfold, eightfold and 21%. Four more cases have no calculated rate. Nearly all the rates are of silanes and germanes, and none is of Mo, W, Ru, Rh or Ir, nor of an exchange between centres, a silylation, an addition to an oxo or a transfer of O."], "members": [{"member": "GeCl4 + CH3 → GeCl3 + CH3Cl", "ωB97M-V": 73.0, "PW6B95-D3(BJ)": 52.9, "PBE0-D3(BJ)": 52.5, "r²SCAN-D4": 51.0}, {"member": "GeCl4 + GeH3 → GeCl3 + GeH3Cl", "ωB97M-V": 35.0, "PW6B95-D3(BJ)": 12.5, "PBE0-D3(BJ)": 11.5, "r²SCAN-D4": 7.3}, {"member": "GeCl4 + H → GeCl3 + HCl", "ωB97M-V": 43.8, "PW6B95-D3(BJ)": 27.9, "PBE0-D3(BJ)": 24.3, "r²SCAN-D4": 9.0}, {"member": "GeCl4 + SiCl3 → GeCl3 + SiCl4", "ωB97M-V": 26.9, "PW6B95-D3(BJ)": 14.7, "PBE0-D3(BJ)": 11.6, "r²SCAN-D4": 6.2}, {"member": "GeCl4 + SiH3 → GeCl3 + SiH3Cl", "ωB97M-V": 25.1, "PW6B95-D3(BJ)": 8.4, "PBE0-D3(BJ)": 8.2, "r²SCAN-D4": 3.9}], "agreement": {"margin": 4.0, "all methods": {"on_each_member's_sign": {"agree": 4, "disagree": 0, "too_close_to_tell": 1}, "on_each_pair's_order": {"agree": 5, "disagree": 0, "too_close_to_tell": 5}}, "PW6B95-D3(BJ) against ωB97M-V": {"on_each_member's_sign": {"agree": 5, "disagree": 0}, "on_each_pair's_order": {"agree": 8, "disagree": 0, "too_close_to_tell": 2}, "mean_difference": -17.5, "mean_absolute_difference_as_percent_of_the_mean_size": 42.9, "mean_absolute_difference_in_changes_between_members_as_percent_of_their_mean_size": 22.0}, "PBE0-D3(BJ) against ωB97M-V": {"on_each_member's_sign": {"agree": 5, "disagree": 0}, "on_each_pair's_order": {"agree": 7, "disagree": 0, "too_close_to_tell": 3}, "mean_difference": -19.1, "mean_absolute_difference_as_percent_of_the_mean_size": 47.0, "mean_absolute_difference_in_changes_between_members_as_percent_of_their_mean_size": 17.7}, "r²SCAN-D4 against ωB97M-V": {"on_each_member's_sign": {"agree": 4, "disagree": 0, "too_close_to_tell": 1}, "on_each_pair's_order": {"agree": 5, "disagree": 0, "too_close_to_tell": 5}, "mean_difference": -25.3, "mean_absolute_difference_as_percent_of_the_mean_size": 62.0, "mean_absolute_difference_in_changes_between_members_as_percent_of_their_mean_size": 30.8}}}]}